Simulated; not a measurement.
{"series": "Adsorption of the compounds MCl4 on θ-TaN(0001), with a full layer of NH in the places of the next N, beyond DFT", "what_changes": "the central atom M", "about": "These values are gathered from the members' own records, and the series may have further members that aren't given here. A pair of members is compared in the methods that have both. The methods disagree on it if two put it in opposite orders, each by more than any stated margin, and it's otherwise too close to tell if one is within that margin. Signs are counted likewise. A percentage is null where the mean size is within the margin. Agreement between methods doesn't show that they're right.", "quantities": [{"quantity": "adsorption energy, in eV", "methods_and_checks": ["Plane-wave PAW DFT, with one adsorbate in a periodic slab's cell. A learned potential proposed the poses, r²SCAN+rVV10 relaxed the best, and the other functionals took its lowest structure, which they relaxed again on metals and left as it was elsewhere, so another form may be lower in them. Each value is for the lowest structure found in which the adsorbate stays whole, counted from the clean slab and the free adsorbate, and is negative for binding. A member that reacted in every start, or in effect in its lowest structure, is missing. Reactions weren't searched for and no barrier was calculated, so a member with no remark on a lower product may be only metastable too. Members can also differ in their cell, as each one's coverage shows, and unlike surfaces in their slab's thickness and in how fully they're ended. The methods beyond DFT are single points on r²SCAN+rVV10's structures. The RPA takes the whole slab and PBEsol's orbitals, and rSE adds renormalised single excitations. A CCSD(T)-corrected value is RPA+rSE's on the slab, or failing that r²SCAN+rVV10's, plus CCSD(T)'s difference from it on a capped cluster."], "members": [{"member": "SiCl4", "note": "1.1 per nm²; no bond to the surface; in r²SCAN+rVV10 its class is unchecked against measurements; in RPA its class is unchecked against measurements", "RPA": -0.33, "r²SCAN+rVV10": -0.42, "rev-vdW-DF2": -0.36, "vdW-DF2": -0.4}, {"member": "HfCl4", "note": "1.1 per nm²; Hf bonded to the surface's N at 2.28 Å, hydrogen-bonded; in r²SCAN+rVV10 its class is unchecked against measurements; in RPA its class is unchecked against measurements", "RPA": -1.25, "r²SCAN+rVV10": -1.46, "rev-vdW-DF2": -1.13, "vdW-DF2": -0.42}], "agreement": {"margin": 0.05, "all methods": {"on_each_member's_sign": {"agree": 2, "disagree": 0}, "on_each_pair's_order": {"agree": 0, "disagree": 0, "too_close_to_tell": 1}}, "r²SCAN+rVV10 against RPA": {"on_each_member's_sign": {"agree": 2, "disagree": 0}, "on_each_pair's_order": {"agree": 1, "disagree": 0}, "mean_difference": -0.15, "mean_absolute_difference_as_percent_of_the_mean_size": 19.0, "mean_absolute_difference_in_changes_between_members_as_percent_of_their_mean_size": 13.0}, "rev-vdW-DF2 against RPA": {"on_each_member's_sign": {"agree": 2, "disagree": 0}, "on_each_pair's_order": {"agree": 1, "disagree": 0}, "mean_difference": 0.045, "mean_absolute_difference_as_percent_of_the_mean_size": 9.5, "mean_absolute_difference_in_changes_between_members_as_percent_of_their_mean_size": 16.3}, "vdW-DF2 against RPA": {"on_each_member's_sign": {"agree": 2, "disagree": 0}, "on_each_pair's_order": {"agree": 0, "disagree": 0, "too_close_to_tell": 1}, "mean_difference": 0.38, "mean_absolute_difference_as_percent_of_the_mean_size": 57.0, "mean_absolute_difference_in_changes_between_members_as_percent_of_their_mean_size": 97.8}}}]}